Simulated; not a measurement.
{"material": "I4/mmm Sm₂O₂Te(103) on P-4m2 AlInP₂(100) [zincblende (110)]", "family": "junctions of semiconductors and insulators", "design": {"substrate": "AlInP2", "film": "Sm2O2Te", "fit": 1}, "method": "One abrupt interface between two stoichiometric slabs in vacuum, at 0 K, with the film strained to the substrate. Indices are on the axes of each space group's standard setting. Each crystal was relaxed beforehand in r²SCAN+rVV10 in VASP. The learned potential PET-MAD ranked its faces and endings, and with D3 chose the arrangement, and but for magnetic metals and some other magnets set the film's thinning and inner displacements and each slab's far face, which DFT holds as they are. r²SCAN+rVV10 in our DFT code (PAW, 480 eV, dipole correction) relaxed up to 6 Å on each side of the interface, and the same atoms of each slab alone, for up to three pairs of endings. The values are those of the pair with the highest work of separation less the cost of its two cuts, which is the potential's less what the bare slabs gain in DFT. Band edges are those of the unstrained bulk crystals in HSE06, plus any spin–orbit shift from r²SCAN in VASP, lined up by the atoms' potentials in each slab's middle, and followed to the interface along any field there.", "check_against_measurements": {"summary": "The valence offsets were compared with published measurements on 103 pairs, whatever face was measured, and the conduction offsets on 40, many of them derived from measured gaps. They were 0.91 and 0.93 eV off (root mean square). Half of the valence offsets were within 0.38 eV, but 19 missed by over 1 eV, and the worst by 3.9 eV. Sorted afterwards, those with a face that is said to be made neutral by a partly filled plane, or with a warning of a field, did no better than predicting no change, and those with a gap of over 6 eV were about 1.2 eV off. The work and the dipole are unchecked. About a fifth of the library was added after this comparison: most of its magnets, ordered alloys and semimetals, every crystal of over 24 atoms, and those with Pr, Nd or a noble gas.", "properties": {"valence offset": {"bar": "missed, with a mean error in a change of 0.92 eV, against a bar of 0.35 and 1.76 for predicting no change", "least_change_taken_as_resolved": "0.95 eV"}, "conduction offset": {"bar": "missed, with a mean error in a change of 0.70 eV, against a bar of 0.35 and 1.42 for predicting no change", "least_change_taken_as_resolved": "0.95 eV"}}}, "known_limit": "Where our DFT code holds a lanthanide's 4f shell in the core, it uses pslibrary's PAW files with an added f projector. That projector was set by agreement with VASP, so a repeat in VASP isn't wholly independent.", "warnings": ["Under this face, AlInP₂'s ordered cell has planes with unlike shares of In and Al, where a random alloy's are alike. So its bare levels and the values belong to this ordering and ending, and needn't be the alloy's.", "The 4f electrons of Sm are held in the core, as for a trivalent atom, by pslibrary's PAW files with an added f projector that was set by agreement with VASP.", "AlInP₂ is a small ordered cell, which stands for a crystal whose mixed atoms are usually disordered. Its gap and band edges may differ from a random one's by a few tenths of an eV.", "Nothing tests how far the two crystals would react in time, or whether this interface could be grown. Other faces, endings or oxygen contents can give very different values."], "substrate": {"formula": "AlInP2", "space_group": "P-4m2", "lattice_lengths_A": [4.0, 4.0, 5.688], "face": "(100)", "cells_in_the_ending": 1, "outer_planes_before_relaxing": "AlP, InP at 2.0 Å", "on_the_relaxed_bare_face": "each element's outermost atom lies at a depth of 0.0 Å for P, 0.7 Å for Al and 2.1 Å for In", "hse06_gap_eV": 2.19, "r2scan_rvv10_gap_without_spin_orbit_coupling_eV": 1.84, "spin_orbit_coupling_included": true, "bare_ionisation_energy_eV": 5.96, "bare_electron_affinity_eV": 3.77}, "film": {"formula": "Sm2O2Te", "space_group": "I4/mmm", "lattice_lengths_A": [3.991, 3.991, 12.676], "face": "(103)", "cells_in_the_ending": 1, "outer_planes_before_relaxing": "O, Sm₂Te at 0.7 Å, O at 1.5 Å, O at 2.9 Å", "on_the_relaxed_bare_face": "each element's outermost atom lies at a depth of 0.0 Å for O, 0.7 Å for Te and 0.7 Å for Sm", "note": "The lattice lengths are the unstrained crystal's, and the bare levels the strained film's.", "hse06_gap_eV": 2.03, "r2scan_rvv10_gap_without_spin_orbit_coupling_eV": 1.81, "spin_orbit_coupling_included": true, "bare_ionisation_energy_eV": 4.55, "bare_electron_affinity_eV": 2.53}, "fit": "2 cells of Sm₂O₂Te(103) on 3 of AlInP₂(100), with [010] along [010], in 68.2 Å² and 130 atoms; the film is strained by +0.2% and −2.1% in the plane and +0.3% along its normal", "values": {"valence_offset_eV": -0.22, "conduction_offset_eV": -0.38, "work_of_separation_J_per_m2": 0.96, "shortest_distance_across_A": 1.83, "interface_dipole_eV": -1.63, "alignment": "staggered (type II), with the lower conduction edge in Sm₂O₂Te and the higher valence edge in AlInP₂"}, "standard_errors": {}, "definitions": {"valence_offset_eV": "The film's valence edge less the substrate's.", "conduction_offset_eV": "The film's conduction edge less the substrate's.", "work_of_separation_J_per_m2": "The energy to part the interface into two relaxed slabs, with the film still strained.", "shortest_distance_across_A": "The shortest distance between an atom of the substrate and one of the film.", "interface_dipole_eV": "How far joining raises the film's levels against the substrate's, from where a common vacuum level puts them."}, "search": ["the learned potential PET-MAD, with D3's dispersion, relaxed 32 placings of 2 pairs of endings, and has a work of separation of 0.97 J/m² for this one", "AlInP₂ ends, before relaxing and in one cell of its face, in AlP, InP at 2.0 Å", "Sm₂O₂Te ends, before relaxing and in one cell of its face, in O, Sm₂Te at 0.7 Å, O at 1.5 Å, O at 2.9 Å", "AlInP₂'s indices are on its ordered cell's axes, and its (100) is the (110) face of its parent zincblende", "the potential has no spin, and was given Y in place of Sm"], "other_endings": ["in the same DFT with AlInP₂ ending in InP, AlP at 2.0 Å, which ranks 0.26 J/m² behind: valence offset +0.06 eV, conduction offset −0.11 eV, dipole −1.17 eV and work of separation 0.70 J/m², with a bare ionisation energy of 5.78 eV for AlInP₂ and O–In nearest across (its joined cell's furthest atom, of In, moved 0.59 Å)"], "bonding": "shortest distance across 1.83 Å (O–Al, the film's atom first); contacts within 1.17 times their covalent radii and 0.7 Å of both atoms' shortest: O–Al 2.9 per nm² at 1.83–1.87 Å, Te–Al 1.5 per nm² at 2.77 Å, Sm–P 7.3 per nm² at 2.88–3.49 Å", "structure": {"cell_A": [[4.0, 0.0, 0.0], [0.0, 17.064, 0.0], [0.0, 0.0, 51.84]], "symbols": "In P Al P In P Al P In P Al P In P Al P In P Al P In P Al P In P Al P In P Al P In P Al P In P Al P In P Al P In P Al P In P Al P In P Al P In P Al P O Sm Te Sm O O Sm Te Sm O O Sm Te Sm O O Sm Te Sm O O Sm Te Sm O O Sm Te Sm O O Sm Te Sm O O Sm Te Sm O O Sm Te Sm O O Sm Te Sm O O Sm Te Sm O O Sm Te Sm O O Sm Te Sm O O Sm Te Sm O", "substrate_atoms": 60, "positions_from_the_learned_potential_A": [[3.99, 16.64, 7.34], [1.99, 3.94, 6.75], [2.0, 2.82, 8.84], [4.0, 1.53, 8.89], [0.0, 17.05, 10.93], [2.0, 4.11, 10.89], [2.0, 2.84, 12.9], [0.0, 1.55, 12.9], [0.0, 0.0, 14.9], [2.0, 4.14, 14.9], [2.0, 2.84, 16.9], [0.0, 1.55, 16.9], [0.0, 0.0, 18.9], [2.0, 4.14, 18.9], [1.98, 2.92, 21.02], [3.99, 1.58, 20.94], [3.94, 16.92, 22.82], [1.89, 4.14, 23.19], [1.42, 2.37, 24.86], [3.45, 1.09, 24.92], [3.99, 5.27, 7.34], [1.99, 9.63, 6.75], [2.0, 8.51, 8.84], [4.0, 7.22, 8.89], [0.0, 5.67, 10.93], [2.0, 9.79, 10.89], [2.0, 8.53, 12.9], [0.0, 7.24, 12.9], [0.0, 5.69, 14.9], [2.0, 9.83, 14.9], [2.0, 8.53, 16.9], [0.0, 7.24, 16.9], [0.0, 5.69, 18.9], [2.0, 9.83, 18.9], [2.03, 8.43, 20.82], [0.02, 7.13, 20.98], [3.96, 5.81, 23.24], [2.17, 10.0, 22.54], [2.28, 9.09, 24.64], [0.22, 7.77, 24.95], [3.99, 10.95, 7.34], [1.99, 15.31, 6.75], [2.0, 14.2, 8.84], [4.0, 12.9, 8.89], [0.0, 11.36, 10.93], [2.0, 15.48, 10.89], [2.0, 14.22, 12.9], [0.0, 12.93, 12.9], [0.0, 11.38, 14.9], [2.0, 15.51, 14.9], [2.0, 14.22, 16.9], [0.0, 12.93, 16.9], [0.0, 11.38, 18.9], [2.0, 15.51, 18.9], [1.99, 14.23, 20.85], [3.99, 13.02, 20.76], [0.18, 11.46, 22.68], [1.98, 15.38, 22.89], [2.27, 13.89, 24.76], [0.28, 12.64, 24.85], [0.86, 10.22, 45.09], [0.86, 12.32, 44.33], [0.86, 6.48, 44.48], [2.85, 9.46, 44.4], [2.86, 11.52, 43.69], [0.86, 12.79, 42.22], [2.86, 6.41, 41.7], [0.86, 9.2, 41.66], [2.86, 12.08, 41.48], [0.86, 5.67, 40.89], [2.86, 6.98, 39.55], [2.86, 9.05, 38.94], [0.86, 11.94, 38.83], [0.86, 6.32, 38.71], [0.86, 8.38, 38.1], [2.86, 9.66, 36.64], [2.86, 11.73, 36.02], [2.86, 6.09, 35.92], [0.86, 9.0, 35.8], [0.86, 11.06, 35.19], [2.86, 12.35, 33.73], [0.86, 5.88, 33.11], [2.86, 8.78, 33.0], [0.86, 11.68, 32.89], [0.86, 13.75, 32.27], [0.83, 6.53, 30.96], [0.77, 8.63, 30.29], [2.73, 11.52, 29.89], [2.84, 5.77, 30.2], [2.78, 7.89, 29.6], [0.68, 9.02, 28.05], [0.53, 10.94, 27.12], [2.73, 14.66, 27.28], [2.69, 8.06, 27.43], [2.47, 10.08, 26.24], [2.86, 1.69, 45.09], [2.86, 3.78, 44.33], [2.86, 15.01, 44.48], [0.85, 0.93, 44.4], [0.86, 2.99, 43.69], [2.86, 4.26, 42.22], [0.86, 14.95, 41.7], [2.86, 0.67, 41.66], [0.86, 3.55, 41.48], [2.86, 14.2, 40.89], [0.86, 15.51, 39.55], [0.86, 0.52, 38.94], [2.86, 3.41, 38.83], [2.86, 14.85, 38.71], [2.86, 16.91, 38.1], [0.86, 1.13, 36.64], [0.86, 3.2, 36.02], [0.86, 14.63, 35.92], [2.86, 0.47, 35.8], [2.86, 2.53, 35.19], [0.86, 3.81, 33.73], [2.86, 14.41, 33.11], [0.86, 0.24, 33.0], [2.86, 3.15, 32.89], [2.86, 5.22, 32.27], [2.89, 15.07, 30.88], [2.93, 0.18, 30.32], [0.85, 2.98, 30.28], [0.89, 14.38, 30.1], [0.92, 16.54, 29.55], [3.0, 0.94, 28.2], [3.19, 3.03, 27.57], [1.1, 5.51, 27.54], [0.99, 0.17, 27.42], [1.24, 2.48, 26.7]], "relaxed_positions_A": [[3.99, 16.64, 7.34], [1.99, 3.94, 6.75], [2.0, 2.82, 8.84], [4.0, 1.53, 8.89], [0.0, 17.05, 10.93], [2.0, 4.11, 10.89], [2.0, 2.84, 12.9], [0.0, 1.55, 12.9], [0.0, 0.0, 14.9], [2.0, 4.14, 14.9], [2.0, 2.84, 16.9], [0.0, 1.55, 16.9], [0.0, 0.0, 18.9], [2.0, 4.14, 18.9], [1.98, 2.94, 21.04], [3.99, 1.59, 20.95], [3.93, 16.94, 22.81], [1.9, 4.12, 23.26], [1.4, 2.33, 24.93], [3.41, 1.02, 24.98], [3.99, 5.27, 7.34], [1.99, 9.63, 6.75], [2.0, 8.51, 8.84], [4.0, 7.22, 8.89], [0.0, 5.67, 10.93], [2.0, 9.79, 10.89], [2.0, 8.53, 12.9], [0.0, 7.24, 12.9], [0.0, 5.69, 14.9], [2.0, 9.83, 14.9], [2.0, 8.53, 16.9], [0.0, 7.24, 16.9], [0.0, 5.69, 18.9], [2.0, 9.83, 18.9], [2.04, 8.41, 20.83], [0.02, 7.11, 21.01], [3.98, 5.83, 23.3], [2.2, 9.97, 22.57], [2.33, 9.16, 24.72], [0.29, 7.82, 25.01], [3.99, 10.95, 7.34], [1.99, 15.31, 6.75], [2.0, 14.2, 8.84], [4.0, 12.9, 8.89], [0.0, 11.36, 10.93], [2.0, 15.48, 10.89], [2.0, 14.22, 12.9], [0.0, 12.93, 12.9], [0.0, 11.38, 14.9], [2.0, 15.51, 14.9], [2.0, 14.22, 16.9], [0.0, 12.93, 16.9], [0.0, 11.38, 18.9], [2.0, 15.51, 18.9], [1.98, 14.23, 20.86], [3.99, 13.03, 20.75], [0.21, 11.43, 22.62], [1.96, 15.4, 22.89], [2.25, 13.87, 24.71], [0.26, 12.65, 24.77], [0.86, 10.17, 45.42], [0.86, 12.26, 44.67], [0.86, 6.43, 44.82], [2.86, 9.41, 44.74], [2.86, 11.47, 44.02], [0.86, 12.73, 42.56], [2.86, 6.36, 42.04], [0.86, 9.15, 42.0], [2.86, 12.03, 41.82], [0.86, 5.62, 41.23], [2.86, 6.93, 39.89], [2.86, 8.99, 39.27], [0.87, 11.89, 39.16], [0.86, 6.26, 39.05], [0.86, 8.33, 38.43], [2.86, 9.61, 36.98], [2.86, 11.68, 36.36], [2.87, 6.04, 36.25], [0.86, 8.95, 36.14], [0.86, 11.01, 35.52], [2.86, 12.29, 34.06], [0.86, 5.83, 33.45], [2.87, 8.72, 33.34], [0.86, 11.63, 33.23], [0.86, 13.69, 32.61], [0.83, 6.52, 31.23], [0.78, 8.7, 30.5], [2.85, 11.5, 30.24], [2.83, 5.73, 30.42], [2.78, 7.89, 29.78], [0.68, 9.14, 28.2], [0.53, 11.14, 27.2], [2.61, 14.28, 27.42], [2.69, 8.09, 27.53], [2.49, 10.17, 26.28], [2.86, 1.64, 45.42], [2.86, 3.73, 44.67], [2.86, 14.96, 44.82], [0.86, 0.88, 44.74], [0.86, 2.94, 44.02], [2.86, 4.2, 42.56], [0.86, 14.89, 42.04], [2.86, 0.62, 42.0], [0.86, 3.5, 41.82], [2.86, 14.15, 41.23], [0.86, 15.46, 39.89], [0.86, 0.46, 39.27], [2.87, 3.36, 39.16], [2.86, 14.79, 39.05], [2.86, 16.86, 38.43], [0.86, 1.08, 36.98], [0.86, 3.14, 36.36], [0.87, 14.57, 36.25], [2.86, 0.41, 36.14], [2.86, 2.48, 35.52], [0.86, 3.76, 34.06], [2.86, 14.36, 33.45], [0.87, 0.19, 33.34], [2.86, 3.1, 33.23], [2.86, 5.16, 32.61], [2.89, 15.01, 31.15], [2.94, 0.14, 30.52], [0.92, 2.89, 30.5], [0.89, 14.25, 30.33], [0.93, 16.43, 29.67], [3.02, 0.84, 28.3], [3.17, 3.01, 27.7], [0.97, 5.54, 27.75], [1.02, 0.03, 27.46], [1.23, 2.45, 26.74]], "largest_force_eV_per_A": 0.025}, "notes_on_the_results": {"warnings": ["In the slab of Sm₂O₂Te, the elements' potentials have shifted from the bulk's by amounts that differ by 0.51 eV, and their mean places its edges."]}, "run_times": ["structure search with the learned potential PET-MAD and D3 (130 atoms): 199 s on 16 vCPUs (Intel Xeon).", "r²SCAN+rVV10 potentials and edges of a bulk crystal in our DFT code, 2 runs (4 to 5 atoms): 5 to 14 s each on 16 vCPUs (AMD EPYC, Intel Xeon).", "HSE06 band edges of a bulk crystal in our DFT code (4 atoms): 7 s on 16 vCPUs (AMD EPYC).", "HSE06 band edges of a bulk crystal in our DFT code (5 atoms): 119 s on 16 vCPUs (AMD EPYC).", "r²SCAN+rVV10 relaxation of a slab in our DFT code, 5 runs (60 to 130 atoms): 64 to 1,791 s each on 16 vCPUs (AMD EPYC, Intel Xeon).", "r²SCAN+rVV10 single point of a slab in our DFT code, 5 runs (60 to 130 atoms): 35 to 428 s each on 16 vCPUs (AMD EPYC, Intel Xeon)."]}